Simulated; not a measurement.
{"material": "Fd-3m MgAl₂O₄(111) on P2/c GdTaO₄(001)", "family": "junctions of semiconductors and insulators", "design": {"substrate": "GdTaO4", "film": "MgAl2O4", "fit": 1}, "method": "One abrupt interface between two stoichiometric slabs in vacuum, at 0 K, with the film strained to the substrate. Indices are on the axes of each space group's standard setting. Each crystal was relaxed beforehand in r²SCAN+rVV10 in VASP. The learned potential PET-MAD ranked its faces and endings, and with D3 chose the arrangement, and but for magnetic metals and some other magnets set the film's thinning and inner displacements and each slab's far face, which DFT holds as they are. r²SCAN+rVV10 in our DFT code (PAW, 480 eV, dipole correction) relaxed up to 6 Å on each side of the interface, and the same atoms of each slab alone, for up to three pairs of endings. The values are those of the pair with the highest work of separation less the cost of its two cuts, which is the potential's less what the bare slabs gain in DFT. Band edges are those of the unstrained bulk crystals in HSE06, plus any spin–orbit shift from r²SCAN in VASP, lined up by the atoms' potentials in each slab's middle, and followed to the interface along any field there.", "check_against_measurements": {"summary": "The valence offsets were compared with published measurements on 103 pairs, whatever face was measured, and the conduction offsets on 40, many of them derived from measured gaps. They were 0.91 and 0.93 eV off (root mean square). Half of the valence offsets were within 0.38 eV, but 19 missed by over 1 eV, and the worst by 3.9 eV. Sorted afterwards, those with a face that is said to be made neutral by a partly filled plane, or with a warning of a field, did no better than predicting no change, and those with a gap of over 6 eV were about 1.2 eV off. The work and the dipole are unchecked. About a fifth of the library was added after this comparison: most of its magnets, ordered alloys and semimetals, every crystal of over 24 atoms, and those with Pr, Nd or a noble gas.", "properties": {"valence offset": {"bar": "missed, with a mean error in a change of 0.92 eV, against a bar of 0.35 and 1.76 for predicting no change", "least_change_taken_as_resolved": "0.95 eV"}, "conduction offset": {"bar": "missed, with a mean error in a change of 0.70 eV, against a bar of 0.35 and 1.42 for predicting no change", "least_change_taken_as_resolved": "0.95 eV"}}}, "known_limit": "Where our DFT code holds a lanthanide's 4f shell in the core, it uses pslibrary's PAW files with an added f projector. That projector was set by agreement with VASP, so a repeat in VASP isn't wholly independent. Our DFT code often warns that a k-mesh, which is shifted off Γ, lacks the crystal's symmetry. For 107 bulk crystals with that warning, the HSE06 gaps were within 0.1 eV of VASP's. Its effect on the slabs is untested.", "warnings": ["The 4f electrons of Gd are held in the core, as for a trivalent atom, by pslibrary's PAW files with an added f projector that was set by agreement with VASP.", "Nothing tests how far the two crystals would react in time, or whether this interface could be grown. Other faces, endings or oxygen contents can give very different values."], "caution": "Some of these results are doubtful; see the notes after them.", "substrate": {"formula": "GdTaO4", "space_group": "P2/c", "lattice_lengths_A": [5.141, 5.462, 5.326], "face": "(001)", "cells_in_the_ending": 1, "outer_planes_before_relaxing": "O, O at 0.5 Å, GdTa at 1.3 Å, O at 2.1 Å (the cut goes through a plane of O₂, and leaves it partly filled, with O)", "on_the_relaxed_bare_face": "each element's outermost atom lies at a depth of 0.0 Å for O, 1.1 Å for Gd and 1.1 Å for Ta", "hse06_gap_eV": 5.6, "r2scan_rvv10_gap_without_spin_orbit_coupling_eV": 4.54, "spin_orbit_coupling_included": true, "bare_ionisation_energy_eV": 8.46, "bare_electron_affinity_eV": 2.85}, "film": {"formula": "MgAl2O4", "space_group": "Fd-3m", "lattice_lengths_A": [8.062, 8.062, 8.062], "face": "(111)", "cells_in_the_ending": 2, "outer_planes_before_relaxing": "Al, Mg₂ at 0.6 Å, O₈ at 1.3 Å, Al₆ at 2.3 Å", "on_the_relaxed_bare_face": "each element's outermost atom lies at a depth of 0.0 Å for Al, 0.2 Å for Mg and 0.6 Å for O", "note": "The lattice lengths are the unstrained crystal's, and the bare levels the strained film's.", "hse06_gap_eV": 7.27, "r2scan_rvv10_gap_without_spin_orbit_coupling_eV": 6.22, "spin_orbit_coupling_included": false, "bare_ionisation_energy_eV": 5.4, "bare_electron_affinity_eV": -1.87}, "fit": "2 cells of MgAl₂O₄(111) on 2 of GdTaO₄(001), with [1-10] along [010], in 56.2 Å² and 196 atoms; the film is strained by +4.1% and −4.2% in the plane and +0.1% along its normal", "values": {"valence_offset_eV": 0.69, "conduction_offset_eV": 2.36, "work_of_separation_J_per_m2": 2.65, "shortest_distance_across_A": 1.73, "interface_dipole_eV": -2.37, "alignment": "staggered (type II), with the lower conduction edge in GdTaO₄ and the higher valence edge in MgAl₂O₄"}, "standard_errors": {}, "definitions": {"valence_offset_eV": "The film's valence edge less the substrate's.", "conduction_offset_eV": "The film's conduction edge less the substrate's.", "work_of_separation_J_per_m2": "The energy to part the interface into two relaxed slabs, with the film still strained.", "shortest_distance_across_A": "The shortest distance between an atom of the substrate and one of the film.", "interface_dipole_eV": "How far joining raises the film's levels against the substrate's, from where a common vacuum level puts them."}, "search": ["the learned potential PET-MAD, with D3's dispersion, relaxed 32 placings, and has a work of separation of 2.65 J/m² for this one", "GdTaO₄ ends, before relaxing and in one cell of its face, in O, O at 0.5 Å, GdTa at 1.3 Å, O at 2.1 Å (the cut goes through a plane of O₂, and leaves it partly filled, with O)", "MgAl₂O₄(111) is made neutral by a partly filled outer plane, and ends, before relaxing and in 2 cells of its face, in Al, Mg₂ at 0.6 Å, O₈ at 1.3 Å, Al₆ at 2.3 Å", "the potential has no spin, and was given Y in place of Gd"], "other_endings": [], "bonding": "shortest distance across 1.73 Å (Al–O, the film's atom first); contacts within 1.17 times their covalent radii and 0.7 Å of both atoms' shortest: Al–O 1.8 per nm² at 1.73 Å, Mg–O 3.6 per nm² at 1.99–2.05 Å, O–Gd 5.3 per nm² at 2.22–2.26 Å", "structure": {"cell_A": [[0.0, 5.462, 0.0], [-10.282, 0.0, 0.0], [0.0, 0.0, 51.2]], "symbols": "O O Gd Ta O O O O Gd Ta O O O O Gd Ta O O O O Gd Ta O O O O Gd Ta O O O O Gd Ta O O O O Gd Ta O O O O Gd Ta O O O O Gd Ta O O O O Gd Ta O O O O Gd Ta O O O O Gd Ta O O O O Gd Ta O O O O Gd Ta O O Al Mg Mg O O O O O O O O Al Al Al Al Al Al O O O O O O O O Mg Mg Al Al Mg Mg O O O O O O O O Al Al Al Al Al Al O O O O O O O O Mg Mg Al Al Mg Mg O O O O O O O O Al Al Al Al Al Al O O O O O O O O Mg Mg Al Al Mg Mg O O O O O O O O Al Al Al Al Al Al O O O O O O O O Mg Mg Al", "substrate_atoms": 84, "positions_from_the_learned_potential_A": [[-4.89, 2.74, 6.83], [-1.77, 5.14, 7.01], [-3.26, 1.29, 7.93], [-0.66, 3.94, 7.88], [-4.47, 5.08, 8.62], [-1.98, 2.97, 8.97], [-4.65, 2.45, 9.43], [-2.05, 0.41, 9.7], [-3.45, 4.16, 10.51], [-0.86, 1.62, 10.52], [-4.85, 0.4, 11.32], [-2.21, 2.41, 11.73], [-4.97, 3.02, 11.94], [-2.36, 5.01, 12.36], [-3.75, 1.28, 13.14], [-1.18, 3.79, 13.14], [-5.14, 5.01, 13.93], [-2.51, 3.07, 14.42], [-0.15, 2.39, 14.51], [-2.67, 0.46, 15.0], [-4.06, 4.18, 15.79], [-1.49, 1.68, 15.79], [-0.31, 0.46, 16.57], [-2.82, 2.39, 17.07], [-0.46, 3.07, 17.15], [-2.98, 5.01, 17.65], [-4.37, 1.28, 18.43], [-1.8, 3.79, 18.43], [-0.62, 5.01, 19.21], [-3.13, 3.05, 19.65], [-0.75, 2.36, 19.86], [-3.3, 0.51, 20.26], [-4.57, 4.21, 20.94], [-2.05, 1.64, 21.12], [-1.26, 0.15, 22.0], [-3.39, 2.55, 22.16], [-1.0, 3.05, 22.42], [-3.78, 5.2, 22.89], [-4.89, 1.53, 23.65], [-2.24, 4.2, 23.37], [-1.53, 5.12, 24.76], [-3.27, 3.0, 24.63], [-10.03, 2.74, 6.83], [-6.91, 5.14, 7.01], [-8.4, 1.29, 7.93], [-5.8, 3.94, 7.88], [-9.62, 5.08, 8.62], [-7.12, 2.97, 8.97], [-9.79, 2.45, 9.43], [-7.19, 0.41, 9.7], [-8.59, 4.16, 10.51], [-6.0, 1.62, 10.52], [-9.99, 0.4, 11.32], [-7.35, 2.41, 11.73], [-10.11, 3.02, 11.94], [-7.5, 5.01, 12.36], [-8.89, 1.28, 13.14], [-6.32, 3.79, 13.14], [-10.28, 5.01, 13.93], [-7.65, 3.07, 14.42], [-5.29, 2.39, 14.51], [-7.81, 0.46, 15.0], [-9.2, 4.18, 15.79], [-6.63, 1.68, 15.79], [-5.45, 0.46, 16.57], [-7.96, 2.39, 17.07], [-5.6, 3.07, 17.15], [-8.12, 5.01, 17.65], [-9.51, 1.28, 18.43], [-6.94, 3.79, 18.43], [-5.76, 5.01, 19.21], [-8.31, 3.06, 19.67], [-5.96, 2.33, 19.77], [-8.55, 0.54, 20.47], [-9.86, 4.21, 21.12], [-7.3, 1.79, 21.1], [-6.37, 0.32, 22.1], [-8.35, 2.9, 22.24], [-5.92, 3.03, 22.28], [-8.69, 5.08, 23.7], [-8.09, 0.92, 25.62], [-7.08, 4.22, 23.44], [-6.2, 5.32, 24.72], [-6.82, 2.72, 24.69], [-5.21, 0.72, 44.37], [-1.8, 0.71, 44.01], [-7.15, 3.45, 43.85], [-0.91, 2.12, 43.29], [-3.67, 0.72, 43.59], [-0.91, 4.78, 43.3], [-5.99, 4.89, 43.57], [-8.87, 3.45, 43.37], [-6.0, 2.0, 43.58], [-8.59, 0.72, 43.29], [-3.47, 3.45, 43.27], [-4.21, 2.14, 42.26], [-7.04, 0.72, 42.32], [-4.22, 4.76, 42.26], [-9.58, 4.81, 42.46], [-1.72, 3.45, 42.42], [-9.57, 2.08, 42.46], [-5.15, 0.72, 41.49], [-0.08, 3.45, 41.34], [-2.71, 4.72, 41.19], [-10.0, 0.72, 41.16], [-2.71, 2.18, 41.19], [-7.74, 1.97, 41.21], [-4.94, 3.45, 41.16], [-7.73, 4.93, 41.21], [-1.57, 0.72, 40.62], [-6.79, 3.45, 40.54], [-8.5, 0.72, 40.03], [-3.32, 3.45, 39.96], [-5.09, 0.72, 39.47], [-10.21, 3.45, 39.45], [-4.04, 2.2, 38.75], [-6.94, 0.72, 38.78], [-4.04, 4.7, 38.75], [-9.18, 4.93, 38.75], [-1.79, 3.45, 38.78], [-9.18, 1.96, 38.75], [-1.54, 0.72, 38.64], [-6.68, 3.45, 38.64], [-7.57, 2.08, 37.66], [-10.14, 0.72, 37.66], [-7.57, 4.81, 37.66], [-2.43, 4.81, 37.66], [-5.0, 3.45, 37.66], [-2.43, 2.08, 37.66], [-8.46, 0.72, 36.68], [-3.32, 3.45, 36.68], [-5.96, 4.69, 36.57], [-3.07, 0.72, 36.53], [-5.96, 2.2, 36.57], [-0.82, 1.96, 36.57], [-8.21, 3.45, 36.53], [-0.82, 4.93, 36.57], [-4.94, 0.72, 35.91], [-10.08, 3.45, 35.91], [-1.57, 0.72, 35.33], [-6.71, 3.45, 35.33], [-8.49, 0.72, 34.74], [-3.35, 3.45, 34.74], [-7.46, 2.2, 34.09], [-0.08, 0.72, 34.12], [-7.47, 4.7, 34.09], [-2.32, 4.93, 34.09], [-5.22, 3.45, 34.12], [-2.32, 1.96, 34.09], [-4.97, 0.72, 33.98], [-10.11, 3.45, 33.98], [-0.72, 2.08, 33.0], [-3.29, 0.72, 33.0], [-0.72, 4.81, 33.0], [-5.86, 4.81, 33.0], [-8.43, 3.45, 33.0], [-5.86, 2.08, 33.0], [-1.6, 0.72, 32.02], [-6.74, 3.45, 32.02], [-9.39, 4.69, 31.91], [-6.5, 0.72, 31.87], [-9.39, 2.2, 31.91], [-4.25, 1.96, 31.91], [-1.35, 3.45, 31.87], [-4.25, 4.93, 31.91], [-8.36, 0.72, 31.21], [-3.21, 3.45, 31.23], [-4.96, 0.71, 30.68], [-10.07, 3.46, 30.65], [-1.52, 0.72, 30.08], [-6.7, 3.44, 30.07], [-0.48, 2.19, 29.44], [-3.39, 0.69, 29.52], [-0.5, 4.71, 29.42], [-5.64, 4.92, 29.44], [-8.55, 3.49, 29.49], [-5.62, 1.97, 29.47], [-8.28, 0.74, 29.27], [-3.14, 3.4, 29.29], [-4.04, 2.03, 28.4], [-6.55, 0.75, 28.31], [-4.03, 4.83, 28.38], [-9.12, 4.83, 28.26], [-1.33, 3.42, 28.34], [-9.12, 2.13, 28.3], [-4.85, 0.71, 27.39], [-9.99, 3.47, 27.36], [-2.38, 4.68, 27.3], [-9.76, 0.77, 27.13], [-2.28, 2.12, 27.22], [-7.42, 2.11, 27.34], [-4.6, 3.42, 27.19], [-7.48, 4.97, 27.23], [-1.3, 0.58, 26.5], [-6.41, 3.57, 26.51], [-3.06, 3.39, 26.3]], "relaxed_positions_A": [[-4.89, 2.74, 6.83], [-1.77, 5.14, 7.01], [-3.26, 1.29, 7.93], [-0.66, 3.94, 7.88], [-4.47, 5.08, 8.62], [-1.98, 2.97, 8.97], [-4.65, 2.45, 9.43], [-2.05, 0.41, 9.7], [-3.45, 4.16, 10.51], [-0.86, 1.62, 10.52], [-4.85, 0.4, 11.32], [-2.21, 2.41, 11.73], [-4.97, 3.02, 11.94], [-2.36, 5.01, 12.36], [-3.75, 1.28, 13.14], [-1.18, 3.79, 13.14], [-5.14, 5.01, 13.93], [-2.51, 3.07, 14.42], [-0.15, 2.39, 14.51], [-2.67, 0.46, 15.0], [-4.06, 4.18, 15.79], [-1.49, 1.68, 15.79], [-0.31, 0.46, 16.57], [-2.82, 2.39, 17.07], [-0.46, 3.07, 17.15], [-2.98, 5.01, 17.65], [-4.37, 1.28, 18.43], [-1.8, 3.79, 18.43], [-0.62, 5.01, 19.21], [-3.12, 3.06, 19.65], [-0.74, 2.37, 19.88], [-3.28, 0.51, 20.27], [-4.57, 4.2, 20.97], [-2.05, 1.65, 21.15], [-1.28, 0.16, 22.03], [-3.41, 2.53, 22.18], [-1.01, 3.03, 22.48], [-3.79, 5.18, 22.94], [-4.92, 1.52, 23.73], [-2.24, 4.21, 23.43], [-1.52, 5.15, 24.79], [-3.27, 3.0, 24.67], [-10.03, 2.74, 6.83], [-6.91, 5.14, 7.01], [-8.4, 1.29, 7.93], [-5.8, 3.94, 7.88], [-9.62, 5.08, 8.62], [-7.12, 2.97, 8.97], [-9.79, 2.45, 9.43], [-7.19, 0.41, 9.7], [-8.59, 4.16, 10.51], [-6.0, 1.62, 10.52], [-9.99, 0.4, 11.32], [-7.35, 2.41, 11.73], [-10.11, 3.02, 11.94], [-7.5, 5.01, 12.36], [-8.89, 1.28, 13.14], [-6.32, 3.79, 13.14], [-10.28, 5.01, 13.93], [-7.65, 3.07, 14.42], [-5.29, 2.39, 14.51], [-7.81, 0.46, 15.0], [-9.2, 4.18, 15.79], [-6.63, 1.68, 15.79], [-5.45, 0.46, 16.57], [-7.96, 2.39, 17.07], [-5.6, 3.07, 17.15], [-8.12, 5.01, 17.65], [-9.51, 1.28, 18.43], [-6.94, 3.79, 18.43], [-5.76, 5.01, 19.21], [-8.29, 3.07, 19.67], [-5.94, 2.35, 19.78], [-8.52, 0.52, 20.43], [-9.84, 4.21, 21.19], [-7.28, 1.76, 21.1], [-6.37, 0.3, 22.09], [-8.35, 2.79, 22.25], [-5.93, 3.01, 22.32], [-8.74, 5.02, 23.57], [-8.21, 0.91, 25.62], [-7.1, 4.19, 23.45], [-6.27, 5.31, 24.73], [-6.88, 2.72, 24.73], [-5.26, 0.7, 44.41], [-1.85, 0.7, 44.05], [-7.2, 3.44, 43.89], [-0.96, 2.1, 43.34], [-3.72, 0.7, 43.63], [-0.96, 4.76, 43.34], [-6.04, 4.88, 43.61], [-8.92, 3.43, 43.42], [-6.04, 1.99, 43.62], [-8.64, 0.7, 43.33], [-3.52, 3.43, 43.31], [-4.26, 2.12, 42.3], [-7.08, 0.7, 42.37], [-4.26, 4.75, 42.3], [-9.62, 4.8, 42.5], [-1.77, 3.43, 42.46], [-9.62, 2.06, 42.5], [-5.2, 0.71, 41.53], [-0.13, 3.43, 41.39], [-2.76, 4.7, 41.23], [-10.05, 0.7, 41.2], [-2.76, 2.17, 41.23], [-7.79, 1.95, 41.25], [-4.99, 3.43, 41.2], [-7.78, 4.92, 41.25], [-1.62, 0.7, 40.66], [-6.84, 3.43, 40.58], [-8.55, 0.7, 40.07], [-3.37, 3.43, 40.0], [-5.13, 0.7, 39.51], [-10.26, 3.43, 39.49], [-4.08, 2.19, 38.79], [-6.98, 0.7, 38.82], [-4.09, 4.68, 38.79], [-9.23, 4.92, 38.79], [-1.84, 3.43, 38.82], [-9.23, 1.95, 38.79], [-1.59, 0.7, 38.68], [-6.73, 3.43, 38.68], [-7.62, 2.07, 37.7], [-10.19, 0.7, 37.7], [-7.62, 4.8, 37.7], [-2.48, 4.8, 37.7], [-5.05, 3.43, 37.7], [-2.48, 2.07, 37.7], [-8.51, 0.7, 36.72], [-3.37, 3.43, 36.72], [-6.01, 4.68, 36.61], [-3.12, 0.7, 36.57], [-6.01, 2.19, 36.61], [-0.87, 1.95, 36.61], [-8.26, 3.43, 36.57], [-0.87, 4.92, 36.61], [-4.99, 0.7, 35.95], [-10.13, 3.43, 35.95], [-1.62, 0.7, 35.37], [-6.76, 3.43, 35.37], [-8.54, 0.7, 34.78], [-3.4, 3.43, 34.78], [-7.51, 2.19, 34.13], [-0.13, 0.7, 34.16], [-7.51, 4.68, 34.13], [-2.37, 4.92, 34.13], [-5.27, 3.43, 34.16], [-2.37, 1.95, 34.13], [-5.02, 0.7, 34.02], [-10.16, 3.43, 34.02], [-0.77, 2.07, 33.04], [-3.34, 0.7, 33.04], [-0.76, 4.8, 33.04], [-5.91, 4.8, 33.04], [-8.48, 3.43, 33.04], [-5.91, 2.07, 33.04], [-1.65, 0.7, 32.06], [-6.79, 3.43, 32.06], [-9.44, 4.68, 31.95], [-6.54, 0.7, 31.91], [-9.44, 2.19, 31.95], [-4.3, 1.95, 31.95], [-1.4, 3.43, 31.91], [-4.3, 4.92, 31.95], [-8.41, 0.7, 31.26], [-3.26, 3.43, 31.28], [-5.01, 0.69, 30.73], [-10.12, 3.45, 30.71], [-1.58, 0.71, 30.13], [-6.75, 3.43, 30.12], [-0.54, 2.18, 29.48], [-3.45, 0.67, 29.55], [-0.56, 4.7, 29.46], [-5.71, 4.9, 29.46], [-8.6, 3.47, 29.52], [-5.69, 1.95, 29.49], [-8.34, 0.72, 29.3], [-3.21, 3.39, 29.33], [-4.11, 2.01, 28.44], [-6.61, 0.73, 28.34], [-4.1, 4.81, 28.42], [-9.2, 4.82, 28.3], [-1.4, 3.41, 28.39], [-9.19, 2.12, 28.34], [-4.91, 0.7, 27.41], [-10.07, 3.46, 27.39], [-2.44, 4.66, 27.33], [-9.84, 0.76, 27.18], [-2.35, 2.1, 27.28], [-7.49, 2.09, 27.36], [-4.67, 3.4, 27.22], [-7.56, 4.96, 27.24], [-1.37, 0.58, 26.56], [-6.49, 3.54, 26.56], [-3.13, 3.37, 26.35]], "largest_force_eV_per_A": 0.028}, "notes_on_the_results": {"warnings": ["GdTaO₄'s bare levels, and so the dipole, are those of its partly filled plane, and may be far from a real surface's. So may the line-up, where the crystals hardly bond.", "Alone, the slab of MgAl₂O₄ carries a field, by which its bare levels were moved 0.48 eV.", "Alone, the slab of MgAl₂O₄ has states deep in its gap, as a face that isn't fully reconstructed does. Its bare levels, the dipole and the work may therefore be far from a real surface's, and so may the line-up where the crystals hardly bond.", "The joined cell has rearranged, moving an atom of Gd in GdTaO₄ by 2.7 Å, and another search could end elsewhere.", "The crystals have begun to react or mix, and the values include that. These atoms have lost at least half of their shortest bonds to their own crystal, and are bonded to the other: 1 Gd of GdTaO₄ (from O to O)."]}, "run_times": ["structure search with the learned potential PET-MAD and D3 (196 atoms): 628 s on 16 vCPUs (AMD EPYC).", "r²SCAN+rVV10 potentials and edges of a bulk crystal in our DFT code (12 atoms): 5 s on 16 vCPUs (AMD EPYC).", "HSE06 band edges of a bulk crystal in our DFT code (12 atoms): 31 s on 16 vCPUs (AMD EPYC).", "r²SCAN+rVV10 potentials and edges of a bulk crystal in our DFT code (14 atoms): 4 s on 16 vCPUs (AMD EPYC).", "HSE06 band edges of a bulk crystal in our DFT code (14 atoms): 11 s on 16 vCPUs (Intel Xeon).", "r²SCAN+rVV10 relaxation of a slab in our DFT code, 3 runs (84 to 196 atoms): 348 to 4,041 s each on 16 vCPUs (Intel Xeon).", "r²SCAN+rVV10 single point of a slab in our DFT code, 2 runs (84 to 196 atoms): 108 to 815 s each on 16 vCPUs (Intel Xeon).", "r²SCAN+rVV10 relaxation of a slab in our DFT code (112 atoms): 223 s on 16 vCPUs (Intel Xeon).", "r²SCAN+rVV10 single point of a slab in our DFT code (112 atoms): 80 s on 16 vCPUs (Intel Xeon)."]}